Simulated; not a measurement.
{"formula": "Y6SeO12", "space_group": "R-3", "property": "phonon spectrum", "method": {"name": "harmonic phonons by finite displacements in r²SCAN", "program": "The DFT code for the forces and phonopy 4.13 for the interpolation, with our own scripts for the force constants and sums", "known_error": "In our tests of r²SCAN on insulators without moments, the highest optical frequency at Γ, without any longitudinal shift, was typically 1.3% from the measured one (91 crystals) and the entropy at 298 K 1.2% (62), with nine in ten within about 6 and 4%, but one soft polar mode was 30% too low."}, "notes": ["The force constants are from frozen waves at 4 distinct wavevectors, on a superlattice that is at least 12 Å across.", "The LO–TO splitting is from Born charges and ε∞ found by perturbation theory with r²SCAN.", "The optical frequencies at Γ are without the shift of the longitudinal modes.", "The sums over the modes are given whether or not the crystal survives to each temperature, and leave out anharmonicity and thermal expansion.", "An instability between the calculated wavevectors could be missed, as could a weak one to a uniform strain.", "The Debye temperature is that of a Debye spectrum with the same mean frequency, and can lie far from the usual one, which rests on the sound waves.", "The dispersion's lines are in the reciprocal axes of the conventional cell, and run from Γ up to the wave that doubles the primitive cell. A point with * is interpolated, which is least sure for the lowest branches, and can make a real mode imaginary. At ζ = 0 the longitudinal modes have their shift for that direction.", "Wavevectors q are in the reciprocal axes of the conventional cell. After ≡ comes the shortest equivalent one.", "The remaining notes are on the crystal's structure and ground state.", "The gap in r²SCAN is typically 20 to 30% too narrow, by our tests."], "values": {"has_imaginary_modes": false, "highest_frequency_cm-1": 664, "optical_frequencies_at_gamma_cm-1": [116, 116, 132, 144, 157, 157, 160, 160, 176, 181, 181, 191, 206, 215, 215, 235, 235, 249, 261, 287, 287, 304, 304, 337, 351, 351, 355, 361, 361, 368, 404, 404, 411, 411, 417, 451, 453, 453, 460, 460, 473, 477, 490, 537, 537, 554, 557, 557, 570, 597, 597, 646, 646, 660], "highest_longitudinal_frequency_at_gamma_cm-1": 664, "frequencies_at_zone_boundary_cm-1": {"q = (0, 1/2, 1)": [88, 101, 108, 122, 127, 130, 138, 144, 156, 161, 167, 171, 172, 181, 189, 199, 208, 213, 219, 225, 237, 258, 279, 286, 307, 324, 334, 342, 345, 348, 358, 362, 378, 403, 409, 417, 436, 438, 440, 450, 454, 466, 470, 491, 496, 511, 526, 545, 566, 574, 588, 598, 608, 632, 633, 660, 661], "q = (1/2, 0, 1/2)": [89, 89, 92, 100, 119, 131, 132, 154, 157, 164, 166, 167, 181, 184, 192, 192, 209, 219, 226, 229, 251, 254, 282, 292, 311, 322, 336, 340, 343, 349, 356, 372, 374, 405, 406, 420, 423, 444, 445, 459, 464, 465, 471, 489, 504, 507, 516, 541, 566, 569, 576, 602, 611, 630, 637, 657, 661], "q = (0, 0, 3/2) ≡ (0, 1, 1/2)": [105, 105, 122, 134, 134, 139, 149, 149, 154, 154, 162, 165, 171, 171, 184, 184, 205, 205, 206, 218, 243, 272, 275, 275, 311, 311, 330, 330, 353, 355, 355, 363, 373, 403, 403, 416, 443, 443, 445, 458, 458, 468, 468, 487, 508, 508, 512, 530, 569, 569, 573, 613, 632, 632, 647, 647, 655]}, "dispersion_cm-1": {"(ζ, 0, 0)": {"ζ = 0": [0, 0, 0, 116, 116, 132, 144, 157, 160, 160, 160, 176, 181, 191, 206, 208, 215, 215, 235, 243, 249, 261, 287, 287, 304, 308, 337, 351, 351, 355, 361, 368, 372, 404, 404, 411, 417, 451, 451, 453, 460, 460, 473, 477, 490, 537, 537, 554, 554, 557, 570, 585, 597, 646, 646, 660, 664], "ζ = 3/4*": [96, 99, 111, 117, 122, 127, 140, 145, 154, 161, 166, 170, 174, 181, 192, 202, 209, 212, 218, 223, 228, 267, 275, 288, 311, 321, 336, 345, 347, 348, 355, 363, 380, 402, 413, 414, 430, 438, 444, 451, 455, 466, 477, 488, 491, 512, 519, 553, 566, 570, 582, 597, 616, 625, 643, 656, 660], "ζ = 3/2": [88, 101, 108, 122, 127, 130, 138, 144, 156, 161, 167, 171, 172, 181, 189, 199, 208, 213, 219, 225, 237, 258, 279, 286, 307, 324, 334, 342, 345, 348, 358, 362, 378, 403, 409, 417, 436, 438, 440, 450, 454, 466, 470, 491, 496, 511, 526, 545, 566, 574, 588, 598, 608, 632, 633, 660, 661]}, "(ζ, ζ, 0)": {"ζ = 0": [0, 0, 0, 116, 116, 132, 144, 157, 160, 160, 160, 176, 181, 191, 206, 208, 215, 215, 235, 243, 249, 261, 287, 287, 304, 308, 337, 351, 351, 355, 361, 368, 372, 404, 404, 411, 417, 451, 451, 453, 460, 460, 473, 477, 490, 537, 537, 554, 554, 557, 570, 585, 597, 646, 646, 660, 664], "ζ = 1/3*": [74, 81, 115, 117, 125, 133, 141, 144, 152, 158, 164, 172, 174, 181, 188, 206, 213, 217, 219, 224, 244, 263, 273, 295, 308, 321, 334, 338, 345, 350, 359, 368, 373, 400, 406, 419, 427, 441, 448, 453, 456, 467, 471, 489, 501, 512, 525, 538, 566, 569, 586, 592, 614, 630, 640, 659, 662], "ζ = 1/2": [88, 101, 108, 122, 127, 130, 138, 144, 156, 161, 167, 171, 172, 181, 189, 199, 208, 213, 219, 225, 237, 258, 279, 286, 307, 324, 334, 342, 345, 348, 358, 362, 378, 403, 409, 417, 436, 438, 440, 450, 454, 466, 470, 491, 496, 511, 526, 545, 566, 574, 588, 598, 608, 632, 633, 660, 661]}, "(0, 0, ζ)": {"ζ = 0": [0, 0, 0, 116, 116, 133, 144, 157, 157, 160, 160, 176, 181, 181, 206, 212, 215, 215, 235, 235, 249, 261, 287, 287, 304, 304, 351, 351, 351, 355, 361, 361, 404, 404, 411, 411, 415, 451, 453, 453, 460, 460, 468, 473, 485, 537, 537, 554, 557, 557, 562, 597, 597, 633, 646, 646, 660], "ζ = 3/4*": [92, 92, 114, 114, 115, 127, 129, 129, 163, 163, 168, 179, 179, 184, 193, 206, 212, 212, 222, 222, 226, 274, 278, 278, 322, 322, 335, 335, 350, 354, 354, 357, 408, 411, 411, 415, 427, 427, 443, 443, 452, 468, 480, 480, 492, 517, 517, 561, 571, 571, 584, 600, 608, 608, 649, 649, 660], "ζ = 3/2": [105, 105, 122, 134, 134, 139, 149, 149, 154, 154, 162, 165, 171, 171, 184, 184, 205, 205, 206, 218, 243, 272, 275, 275, 311, 311, 330, 330, 353, 355, 355, 363, 373, 403, 403, 416, 443, 443, 445, 458, 458, 468, 468, 487, 508, 508, 512, 530, 569, 569, 573, 613, 632, 632, 647, 647, 655]}}, "density_of_states": {"bin_width_cm-1": 40, "percent_of_modes": [0, 1, 6, 10, 10, 9, 4, 5, 10, 3, 8, 9, 6, 4, 6, 5, 5]}, "mean_frequency_cm-1": 348, "mean_frequency_by_element_cm-1": {"Y": 195, "Se": 305, "O": 428}, "debye_temperature_of_the_mean_frequency_K": 668, "widest_gap_cm-1": 7, "branch_groups": [{"branches": 24, "range_cm-1": [0, 297], "kinetic_energy_percent": {"Y": 68, "O": 25}}, {"branches": 33, "range_cm-1": [304, 664], "kinetic_energy_percent": {"O": 91}}], "zero_point_energy_meV_per_atom": 64.7, "vibrational_free_energy_meV_per_atom": {"50 K": 65, "100 K": 63, "200 K": 55, "298 K": 39, "600 K": -45, "1000 K": -213}, "vibrational_entropy_J_per_K_mol_atoms": {"50 K": 0.9, "100 K": 4.1, "200 K": 11.9, "298 K": 18.8, "600 K": 34.0, "1000 K": 46.2}, "isochoric_heat_capacity_J_per_K_mol_atoms": {"50 K": 2.3, "100 K": 7.4, "200 K": 15.3, "298 K": 19.4, "600 K": 23.3, "1000 K": 24.3}, "isochoric_specific_heat_at_298_K_J_per_g_K": 0.457, "mean_on_site_force_constant_N_per_m": {"Y": 249, "Se": 548, "O": 192}, "rms_displacement_along_one_axis_at_298_K_Å": {"Y": 0.064, "Se": 0.054, "O": 0.075}, "rms_displacement_along_one_axis_at_0_K_Å": {"Y": 0.035, "Se": 0.031, "O": 0.054}, "rms_displacement_by_axis_at_298_K_Å": {"Y": {"c": 0.064, "perpendicular to c": 0.065}, "Se": {"c": 0.054, "perpendicular to c": 0.054}, "O": {"c": 0.074, "perpendicular to c": 0.076}}}, "structure": {"cell": {"a": 9.664, "c": 9.29}, "sites": [["Y", "18f", 0.045, 0.2554, 0.6456], ["Se", "3a", 0, 0, 0], ["O", "18f", 0.0337, 0.2266, 0.4033], ["O", "18f", 0.0436, 0.1772, 0.8925]], "relaxed_in": "r²SCAN", "starting_structure": "a guess, made by putting other elements into another crystal's structure, and relaxing or resizing it with learned potentials"}, "ground_state": {"method": "r²SCAN", "program": "dft", "energy_above_hull_meV_per_atom": 8, "magnetic_order": "none"}, "notes_on_the_results": {"notes": ["The zone's boundary is listed only where a wave doubles the cell. The softest mode there has 83% of its kinetic energy on Y and 17% on O, and moves the atoms mostly perpendicular to c. Y moves furthest."]}, "run_times": {"this_property": ["r²SCAN single point, 92 runs: from 8 s (19 atoms, 72 k-points) to 23 s (38 atoms, 36 k-points) on 16 vCPUs (AMD EPYC), summing to 26 min.", "r²SCAN DFPT permittivity and Born charges with their ground state (19 atoms, 81 k-points, further k-points of its own for the field's response): 16 s on 16 vCPUs (AMD EPYC).", "phonopy, phonon spectrum and thermal properties from given force constants (19 atoms): 10 s on 4 vCPUs (Intel Xeon).", "phonopy, phonon density of states from given force constants (19 atoms): 4 s on 4 vCPUs (Intel Xeon).", "phonopy, phonon dispersion from given force constants (19 atoms): 2 s on 4 vCPUs (Intel Xeon).", "Together these used 7.0 vCPU-hours."]}}